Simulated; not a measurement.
{"property": "segregation of a dopant, solute or vacancy to a planar fault", "host": "Ta", "host_structure": "bcc", "fault": "coherent twin boundary on (1 1 2)", "guest": "V on a site of Ta", "series": ["Guests on sites of Ta at the coherent twin boundary on (1 1 2) in bcc Ta"], "definition": "A segregation energy is that of the cell with the guest at a site, less that with it at the reference, 8.8 Å from the fault's middle. A negative one means that the fault binds the guest. The crystal is mirrored across the boundary. As the clean fault relaxed, its two sides moved 0.5 Å sideways from the ideal structure's.", "method": "r²SCAN, with plane waves and PAW, in a fixed periodic cell of 156 sites, in which the faults lie 18 Å apart and the guest 9.3 Å from its images. The learned potential PET-MAD, which knows no charge, relaxed 15 starts, with the guest or its neighbours pushed off each site. r²SCAN relaxed every atom, from each ideal site, keeping each start's symmetry, with each grain's centre held sideways. The plane waves faded out smoothly about a cutoff of 390 eV, with Gaussian smearing of 0.2 eV, and energies are taken to zero width. It was relaxed on 4×4×1 k-points, and its energy is on 7×6×2 (generalised). The DFT code's search for lower electronic states ran on each final structure, on the coarser mesh, and included magnetic ones. PBEsol and RPBE repeated the main sites as single points on r²SCAN's structures, at 360 and 360 eV. The structures were scaled by 0.993 for PBEsol and 1.010 for RPBE, which brings the pure host to that functional's own volume. There is no spin–orbit coupling, and no vibration or temperature. Neighbours are listed out to 3.49 Å, or to 1.22 times the nearest one's distance if that is more.", "known_errors": "These segregation energies haven't been checked against measurements. Wider or longer cells, or denser k-meshes, moved the energies of ten substitutional solutes in nonmagnetic elemental metals by 0.005 eV (5%) on average, and at most by 0.02. Larger cells weren't tried in compounds. A search with three times the starts and no symmetry changed one of 13 cases drawn at random, none of them an interstitial, by over 0.01 eV. That was Ni in TiN, by 0.06, which can leave its site in several directions. A metal's expansion is an estimate, corrected by the finer mesh's stress and a guessed stiffness, and can differ by 0.05 Å from its relaxed structure's.", "doubts": ["Some of these results are doubtful; see the notes after them."], "segregation_energy_on_the_site_nearest_the_fault's_middle_eV": {"r2SCAN": 0.023, "PBEsol": -0.003, "RPBE": 0.013}, "agreement": "A method is within 0.01 of zero, so the sign is unsure. They span 0.026, or 200% of their mean size.", "lowest_site_near_the_fault": {"height_ang": -2.08, "segregation_energy_eV": {"r2SCAN": -0.04, "PBEsol": -0.066, "RPBE": -0.064}}, "sites": [{"height_ang": -0.67, "segregation_energy_eV": {"r2SCAN": 0.023, "PBEsol": -0.003, "RPBE": 0.013}, "r2SCAN": {"without_the_guest": {"neighbours_ang": "1 Ta at 2.810, 2 Ta at 2.856, 2 Ta at 2.862, 1 Ta at 2.909, 4 Ta at 3.054, 1 Ta at 3.258, 2 Ta at 3.385", "bader_charge_e": 0.02}, "neighbours_ang": "1 Ta at 2.764, 2 Ta at 2.784, 2 Ta at 2.810, 1 Ta at 2.856, 2 Ta at 3.049, 2 Ta at 3.056, 1 Ta at 3.233, 2 Ta at 3.388", "move_off_the_site_ang": 0.03, "bader_charge_e": 0.41, "moment_muB": 1.32, "segregation_on_the_coarser_mesh_eV": 0.028}}, {"height_ang": -2.08, "segregation_energy_eV": {"r2SCAN": -0.04, "PBEsol": -0.066, "RPBE": -0.064}, "r2SCAN": {"without_the_guest": {"neighbours_ang": "1 Ta at 2.810, 1 Ta at 2.824, 2 Ta at 2.843, 2 Ta at 2.856, 2 Ta at 2.862, 1 Ta at 3.281, 2 Ta at 3.289, 2 Ta at 3.385", "bader_charge_e": -0.04}, "neighbours_ang": "1 Ta at 2.767, 1 Ta at 2.773, 2 Ta at 2.802, 2 Ta at 2.825, 2 Ta at 2.829, 1 Ta at 3.265, 2 Ta at 3.287, 2 Ta at 3.389", "move_off_the_site_ang": 0.01, "bader_charge_e": 0.37, "moment_muB": 1.31, "segregation_on_the_coarser_mesh_eV": -0.037}}, {"height_ang": -3.38, "segregation_energy_eV": {"r2SCAN": 0.021}, "r2SCAN": {"without_the_guest": {"neighbours_ang": "2 Ta at 2.843, 3 Ta at 2.862, 2 Ta at 2.868, 1 Ta at 2.909, 1 Ta at 3.258, 2 Ta at 3.289, 2 Ta at 3.301, 1 Ta at 3.318", "bader_charge_e": 0.02}, "neighbours_ang": "2 Ta at 2.806, 1 Ta at 2.815, 2 Ta at 2.825, 2 Ta at 2.837, 1 Ta at 2.868, 1 Ta at 3.251, 2 Ta at 3.287, 2 Ta at 3.308, 1 Ta at 3.319", "move_off_the_site_ang": 0.0, "bader_charge_e": 0.43, "moment_muB": 1.39, "segregation_on_the_coarser_mesh_eV": 0.024}}, {"height_ang": -7.44, "segregation_energy_eV": {"r2SCAN": -0.012}, "r2SCAN": {"without_the_guest": {"neighbours_ang": "7 Ta at 2.862, 1 Ta at 2.866, 3 Ta at 3.302, 3 Ta at 3.309", "bader_charge_e": 0.0}, "neighbours_ang": "4 Ta at 2.824, 4 Ta at 2.828, 1 Ta at 3.299, 3 Ta at 3.310, 2 Ta at 3.316", "move_off_the_site_ang": 0.0, "bader_charge_e": 0.41, "moment_muB": 1.49, "segregation_on_the_coarser_mesh_eV": -0.01}}, {"height_ang": -8.79, "role": "the reference", "stands_at_eV": 0.0, "r2SCAN": {"without_the_guest": {"neighbours_ang": "8 Ta at 2.862, 6 Ta at 3.307", "bader_charge_e": 0.0}, "neighbours_ang": "6 Ta at 2.825, 2 Ta at 2.828, 2 Ta at 3.302, 4 Ta at 3.315", "move_off_the_site_ang": 0.0, "bader_charge_e": 0.41, "moment_muB": 1.46}}], "relaxation_volume_at_the_reference_from_the_cell's_pressure_r2SCAN_ang3": -3.3, "clean_fault_r2SCAN": {"energy_mJ_per_m2": 255, "expansion_along_the_normal_ang": 0.04, "volume_for_each_site_ang3": 18.09}, "perfect_crystal_r2SCAN": {"space_group": "Im-3m (229)", "unstrained_cell_to_which_the_indices_refer": {"a_ang": 3.305, "b_ang": 3.305, "c_ang": 3.305, "alpha": 90.0, "beta": 90.0, "gamma": 90.0}, "bulk_modulus_at_fixed_shape_and_sites_GPa": 200}, "structures_r2SCAN": {"about": "The atoms are those nearest the guest, in Å from it, with z along the fault's normal.", "cell_ang": [[0.0, -9.348, 0.0], [8.587, 4.674, 0.0], [0.0, 0.0, 35.15]], "at_a_height_of_-0.67_ang": ["V 0.000 0.000 0.000", "Ta -0.552 0.000 2.708", "Ta 2.783 0.000 0.023", "Ta -2.786 0.000 0.027", "Ta 0.844 -2.310 -1.360", "Ta 0.844 2.310 -1.360", "Ta -1.054 0.000 -2.654", "Ta -1.424 2.330 1.356", "Ta -1.424 -2.330 1.356", "Ta 1.433 -2.327 1.368", "Ta 1.433 2.327 1.368", "Ta 1.806 0.000 -2.682", "Ta -2.011 2.354 -1.377", "Ta -2.011 -2.354 -1.377", "Ta 2.302 0.000 2.789", "Ta -3.423 0.000 2.758", "Ta 3.710 -2.328 -1.365", "Ta 3.710 2.328 -1.365", "Ta -0.087 -2.336 -4.025", "Ta -0.087 2.336 -4.025", "Ta 0.002 4.674 0.027", "Ta 0.381 -2.329 4.066", "Ta 0.381 2.329 4.066", "Ta -3.914 0.000 -2.671", "Ta -4.287 2.338 1.372", "Ta -4.287 -2.338 1.372"], "at_the_reference": ["V 0.000 0.000 0.000", "Ta 0.948 0.000 2.659", "Ta -0.948 0.000 -2.659", "Ta 0.937 -2.310 -1.331", "Ta -0.937 2.310 1.331", "Ta 0.937 2.310 -1.331", "Ta -0.937 -2.310 1.331", "Ta 2.828 0.000 -0.001", "Ta -2.828 0.000 0.001", "Ta 1.902 0.000 -2.699", "Ta -1.902 0.000 2.699", "Ta 1.920 -2.343 1.348", "Ta -1.920 2.343 -1.348", "Ta 1.920 2.343 1.348", "Ta -1.920 -2.343 -1.348", "Ta 0.002 -2.336 4.035", "Ta -0.002 -2.336 -4.035", "Ta 0.002 2.336 4.035", "Ta -0.002 2.336 -4.035", "Ta -3.805 2.339 1.343", "Ta 3.805 -2.339 -1.343", "Ta -3.805 -2.339 1.343", "Ta 3.805 2.339 -1.343", "Ta 3.818 0.000 2.689", "Ta -3.818 0.000 -2.689", "Ta 0.000 -4.674 0.000"]}, "notes_on_the_results": {"doubts": ["In PBEsol the largest moments at the main sites are 0, 0 and 0 μB, unlike r²SCAN's, so its energies are of another magnetic state.", "In RPBE the largest moments at the main sites are 0, 0 and 0 μB, unlike r²SCAN's, so its energies are of another magnetic state."]}, "run_times": ["r²SCAN relaxation of the perfect crystal, in the DFT code (1 atoms): 18 s on 8 vCPUs (AMD EPYC).", "a search of a boundary's structures on the learned potential PET-MAD (26 atoms): 58 s on 16 vCPUs (AMD EPYC).", "r²SCAN relaxation of a fault, with single points of it and of the perfect crystal, in the DFT code, in which at least one calculation stopped for want of memory (26 atoms): 2,275 s on 16 vCPUs (AMD EPYC).", "a search of a guest's sites and forms on the learned potential PET-MAD (156 atoms): 37 s on 16 vCPUs (AMD EPYC).", "r²SCAN runs of the wide cell without a guest, in the DFT code, 2 runs (156 atoms): 261 to 1,662 s each on 16 vCPUs (AMD EPYC).", "r²SCAN relaxation and single point of a guest at one site, in the DFT code, 5 runs (156 atoms): 4,419 to 5,860 s each on 32 vCPUs (AMD EPYC 9755).", "PBEsol search for the perfect crystal's volume, in the DFT code (1 atoms): 7 s on 8 vCPUs (AMD EPYC).", "PBEsol single points on r²SCAN's structures, in the DFT code, 3 runs (156 atoms): 55 to 65 s each on one H100.", "RPBE search for the perfect crystal's volume, in the DFT code (1 atoms): 6 s on 8 vCPUs (AMD EPYC).", "RPBE single points on r²SCAN's structures, in the DFT code, 3 runs (156 atoms): 70 to 118 s each on one H100."]}